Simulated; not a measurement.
{"material": "amorphous Si₆₇Al₃₃ oxide", "family": "silicate, aluminate and oxynitride glasses", "design": {"Al": 33, "Mg": 0, "Sr": 0, "La": 0, "Y": 0, "Sc": 0, "Ta": 0, "Ti": 0, "nitrogen": 0}, "nominal_atomic_percent": {"Si": 23.63, "Al": 11.64, "O": 64.73}, "method": "One small cell of this glass, which a learned potential quenched from the melt. r²SCAN in the DFT code relaxed the atoms without spin, in a cell whose volume the potential had set, and HSE06 was run on the result. A gap lies between a cell's highest filled and lowest empty levels at Γ, so tail and defect states count. The formation energy is from the elements' crystals and O₂ and N₂ molecules, with no correction. The quench is many orders of magnitude faster than any real melt's, and the glass has no hydrogen or pores, so a deposited film may be denser or lighter. This composition may crystallise or unmix when it is really melted.", "check_against_measurements": "None of these values has been checked against measurements.", "atoms_in_the_cell": {"Al": 8, "O": 50, "Si": 19}, "shows_crystalline_order": false, "formation_energy_ev_per_atom": -2.942, "r2scan_gap_ev": 4.749, "hse06_gap_ev": 5.847, "relaxation": {"converged": true, "steps": 6, "energy_change_ev": -0.103, "largest_force_left_ev_per_angstrom": 0.015}, "structure_from_the_learned_potential": {"cubic_cell_side_angstrom": 10.328, "positions_angstrom": {"Al": [[9.627, 6.009, 6.221], [5.589, 3.688, 4.072], [8.815, 7.497, 0.92], [4.526, 6.077, 7.175], [5.558, 10.275, 7.506], [5.18, 5.424, 9.749], [3.096, 5.183, 2.425], [10.268, 8.309, 8.188]], "O": [[5.911, 9.881, 2.576], [2.069, 0.498, 6.28], [9.212, 9.582, 7.763], [9.275, 0.068, 5.259], [9.064, 4.353, 6.222], [2.726, 6.449, 3.512], [6.16, 5.278, 3.771], [3.652, 5.365, 0.678], [1.758, 4.028, 2.412], [2.64, 1.499, 2.381], [6.854, 7.807, 4.295], [6.33, 9.555, 8.857], [7.452, 8.784, 0.747], [5.834, 7.139, 6.696], [5.091, 4.484, 8.075], [7.607, 1.212, 1.351], [1.245, 5.245, 9.688], [9.99, 6.435, 8.011], [2.13, 2.579, 4.727], [4.75, 8.921, 0.494], [4.091, 9.481, 7.121], [7.007, 9.642, 6.343], [1.572, 8.682, 7.807], [0.843, 10.261, 3.513], [0.623, 2.583, 6.886], [3.187, 2.806, 7.169], [9.502, 3.827, 8.674], [2.148, 7.486, 0.348], [6.144, 6.931, 9.71], [10.234, 7.693, 1.918], [3.293, 5.9, 6.025], [7.626, 6.403, 1.981], [5.487, 1.678, 7.682], [1.378, 9.859, 1.033], [8.474, 1.758, 7.086], [8.613, 9.668, 2.849], [6.728, 2.588, 3.403], [5.156, 7.348, 2.453], [3.689, 6.344, 8.784], [8.469, 7.302, 6.187], [5.316, 3.431, 5.725], [4.031, 3.712, 3.17], [6.388, 4.555, 0.344], [10.003, 8.248, 9.946], [0.746, 6.29, 5.361], [8.464, 3.768, 1.742], [9.304, 1.818, 3.263], [2.462, 8.328, 5.373], [8.926, 5.762, 0.044], [3.304, 9.339, 2.716]], "Si": [[2.026, 2.101, 6.277], [9.625, 0.292, 3.725], [6.438, 6.707, 3.212], [2.049, 0.005, 2.445], [0.859, 8.345, 0.796], [4.705, 8.874, 2.113], [2.277, 6.72, 5.05], [7.015, 7.895, 5.928], [8.527, 0.156, 6.664], [6.084, 8.496, 9.98], [2.556, 9.307, 6.676], [2.547, 2.885, 3.206], [7.366, 10.038, 1.895], [7.745, 4.988, 1.018], [10.027, 5.265, 9.17], [7.993, 2.384, 2.468], [4.823, 3.044, 7.183], [2.592, 6.129, 9.96], [9.445, 3.101, 7.162]]}}, "structure_relaxed_by_dft": {"cubic_cell_side_angstrom": 10.328, "positions_angstrom": {"Al": [[9.628, 6.015, 6.193], [5.577, 3.686, 4.067], [8.824, 7.495, 0.94], [4.523, 6.072, 7.157], [5.535, 10.279, 7.512], [5.171, 5.417, 9.761], [3.055, 5.145, 2.437], [10.259, 8.305, 8.177]], "O": [[5.932, 9.901, 2.587], [2.026, 0.477, 6.313], [9.226, 9.612, 7.779], [9.298, 0.044, 5.264], [9.044, 4.362, 6.205], [2.72, 6.435, 3.499], [6.137, 5.281, 3.728], [3.626, 5.356, 0.685], [1.718, 4.0, 2.439], [2.635, 1.492, 2.354], [6.848, 7.81, 4.304], [6.34, 9.55, 8.849], [7.451, 8.795, 0.749], [5.847, 7.141, 6.704], [5.09, 4.48, 8.084], [7.626, 1.225, 1.367], [1.234, 5.268, 9.678], [9.966, 6.43, 8.004], [2.168, 2.539, 4.73], [4.756, 8.974, 0.491], [4.076, 9.467, 7.142], [7.01, 9.654, 6.349], [1.567, 8.617, 7.773], [0.867, 10.251, 3.532], [0.612, 2.599, 6.846], [3.192, 2.775, 7.175], [9.508, 3.821, 8.661], [2.156, 7.483, 0.356], [6.125, 6.939, 9.722], [10.259, 7.645, 1.927], [3.296, 5.914, 6.008], [7.641, 6.415, 1.986], [5.509, 1.679, 7.659], [1.366, 9.834, 1.053], [8.472, 1.765, 7.057], [8.629, 9.667, 2.848], [6.747, 2.591, 3.427], [5.17, 7.376, 2.427], [3.698, 6.346, 8.792], [8.488, 7.339, 6.176], [5.29, 3.48, 5.726], [4.013, 3.695, 3.163], [6.372, 4.559, 0.39], [10.007, 8.238, 9.954], [0.752, 6.326, 5.356], [8.475, 3.771, 1.763], [9.316, 1.81, 3.276], [2.489, 8.343, 5.344], [8.919, 5.754, 0.052], [3.317, 9.345, 2.729]], "Si": [[2.028, 2.083, 6.281], [9.642, 0.285, 3.731], [6.424, 6.717, 3.206], [2.056, 10.327, 2.443], [0.859, 8.324, 0.803], [4.722, 8.909, 2.108], [2.284, 6.736, 5.037], [7.023, 7.913, 5.935], [8.536, 0.163, 6.667], [6.069, 8.509, 9.979], [2.546, 9.294, 6.664], [2.539, 2.864, 3.208], [7.384, 10.053, 1.899], [7.743, 4.985, 1.037], [10.022, 5.263, 9.155], [8.005, 2.389, 2.49], [4.812, 3.043, 7.176], [2.592, 6.127, 9.954], [9.443, 3.11, 7.132]]}}, "run_times": ["a learned potential's quench at 7 K/ps in LAMMPS, 4 melts to a run, 4 runs (397 atoms): 6,862 to 6,905 s each on 4 vCPUs (AMD EPYC).", "a learned potential's quench of 6 small cells in LAMMPS (82 atoms): 236 s on 4 vCPUs (AMD EPYC).", "r²SCAN relaxation, 6 runs (77 to 82 atoms): 14 to 37 s each on 16 vCPUs (AMD EPYC, Intel Xeon).", "r²SCAN single point, 6 runs (77 to 82 atoms): 8 to 21 s each on 16 vCPUs (AMD EPYC, Intel Xeon).", "HSE06 single point, 6 runs (77 to 82 atoms): 16 to 22 s each on 16 vCPUs (AMD EPYC, Intel Xeon)."]}